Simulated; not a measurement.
{"material": "Fd-3m Si(111) on P-6c2 BaTiSi₃O₉(0001)", "family": "junctions of semiconductors and insulators", "design": {"substrate": "BaTiSi3O9", "film": "Si", "fit": 1}, "method": "One abrupt interface between two stoichiometric slabs in vacuum, at 0 K, with the film strained to the substrate. Indices are on the axes of each space group's standard setting. Each crystal was relaxed beforehand in r²SCAN+rVV10 in VASP. The learned potential PET-MAD ranked its faces and endings, and with D3 chose the arrangement, and but for magnetic metals and some other magnets set the film's thinning and inner displacements and each slab's far face, which DFT holds as they are. r²SCAN+rVV10 in our DFT code (PAW, 480 eV, dipole correction) relaxed up to 6 Å on each side of the interface, and the same atoms of each slab alone, for up to three pairs of endings. The values are those of the pair with the highest work of separation less the cost of its two cuts, which is the potential's less what the bare slabs gain in DFT. A bare slab of diamond, Si, Ge or SiC is then run again, as a single point, from parallel and opposed spins on its atoms that lack a fourth neighbour. If that lowers it by over 0.02 J/m², the joined cell is run from the same start. A cell that spin lowers by over 0.005 J/m², and leaves with a force of over 0.3 eV/Å, is relaxed again with it, and each cell's lowest state counts. That is done for the first pair of endings, and for any other that trails it by less than the first's bare slabs gain plus 0.15 J/m², and their ranking then counts each joined cell's gain too. Band edges are those of the unstrained bulk crystals in HSE06, plus any spin–orbit shift, lined up by the atoms' potentials in each slab's middle, and followed to the interface along any field there. The spin–orbit shifts of BaTiSi₃O₉ are from r²SCAN in VASP.", "check_against_measurements": {"summary": "The valence offsets were compared with published measurements on 103 pairs, whatever face was measured, and the conduction offsets on 40, many of them derived from measured gaps. They were 0.91 and 0.93 eV off (root mean square). Half of the valence offsets were within 0.38 eV, but 19 missed by over 1 eV, and the worst by 3.9 eV. Sorted afterwards, those with a face that is said to be made neutral by a partly filled plane, or with a warning of a field, did no better than predicting no change, and those with a gap of over 6 eV were about 1.2 eV off. The work and the dipole are unchecked. About a fifth of the library was added after this comparison: most of its magnets, ordered alloys and semimetals, every crystal of over 24 atoms, and those with Pr, Nd or a noble gas.", "properties": {"valence offset": {"bar": "missed, with a mean error in a change of 0.92 eV, against a bar of 0.35 and 1.76 for predicting no change", "least_change_taken_as_resolved": "0.95 eV"}, "conduction offset": {"bar": "missed, with a mean error in a change of 0.70 eV, against a bar of 0.35 and 1.42 for predicting no change", "least_change_taken_as_resolved": "0.95 eV"}}}, "known_limit": "Our DFT code often warns that a k-mesh, which is shifted off Γ, lacks the crystal's symmetry. For 107 bulk crystals with that warning, the HSE06 gaps were within 0.1 eV of VASP's. Its effect on the slabs is untested.", "warnings": ["Only those faces of BaTiSi₃O₉ that have small cells were tried, so it may have one of lower energy.", "Nothing tests how far the two crystals would react in time, or whether this interface could be grown. Other faces, endings or oxygen contents can give very different values."], "caution": "Some of these results are doubtful; see the notes after them.", "substrate": {"formula": "BaTiSi3O9", "space_group": "P-6c2", "lattice_lengths_A": [6.63, 6.63, 9.784], "face": "(0001)", "cells_in_the_ending": 2, "outer_planes_before_relaxing": "O₃, Si₆O₆ at 1.3 Å, O₆ at 2.7 Å", "on_the_relaxed_bare_face": "each element's outermost atom lies at a depth of 0.0 Å for O, 0.5 Å for Si, 2.8 Å for Ba and 3.3 Å for Ti", "hse06_gap_eV": 5.07, "r2scan_rvv10_gap_without_spin_orbit_coupling_eV": 3.72, "spin_orbit_coupling_included": true, "bare_ionisation_energy_eV": null, "bare_electron_affinity_eV": null}, "film": {"formula": "Si", "space_group": "Fd-3m", "lattice_lengths_A": [5.431, 5.431, 5.431], "face": "(111)", "cells_in_the_ending": 1, "outer_planes_before_relaxing": "Si, Si at 0.8 Å", "note": "The lattice lengths are the unstrained crystal's, and the bare levels the strained film's.", "hse06_gap_eV": 1.12, "r2scan_rvv10_gap_without_spin_orbit_coupling_eV": 0.72, "spin_orbit_coupling_included": false, "bare_ionisation_energy_eV": 5.16, "bare_electron_affinity_eV": 4.04}, "fit": "6 cells of Si(111) on 2 of BaTiSi₃O₉(0001), with [1-21] along [11-20], in 76.1 Å² and 214 atoms; the film is strained by −0.3% and −0.3% in the plane and +0.2% along its normal", "values": {"valence_offset_eV": 3.1, "conduction_offset_eV": -0.85, "work_of_separation_J_per_m2": null, "shortest_distance_across_A": 1.65, "interface_dipole_eV": null, "alignment": "straddling (type I), with the lower conduction edge in Si and the higher valence edge in Si"}, "standard_errors": {}, "definitions": {"valence_offset_eV": "The film's valence edge less the substrate's.", "conduction_offset_eV": "The film's conduction edge less the substrate's.", "work_of_separation_J_per_m2": "The energy to part the interface into two relaxed slabs, with the film still strained.", "shortest_distance_across_A": "The shortest distance between an atom of the substrate and one of the film.", "interface_dipole_eV": "How far joining raises the film's levels against the substrate's, from where a common vacuum level puts them."}, "search": ["BaTiSi₃O₉(0001) is made neutral by a partly filled outer plane, and ends, before relaxing and in 2 cells of its face, in O₃, Si₆O₆ at 1.3 Å, O₆ at 2.7 Å", "Si ends, before relaxing and in one cell of its face, in Si, Si at 0.8 Å", "the far face of Si, away from the interface, is capped with hydrogen, which the count of atoms includes"], "other_endings": [], "bonding": "shortest distance across 1.65 Å (Si–O, the film's atom first); contacts within 1.17 times their covalent radii and 0.7 Å of both atoms' shortest: Si–O 3.9 per nm² at 1.65–1.66 Å, Si–Si 3.9 per nm² at 2.40–2.42 Å", "structure": {"cell_A": [[6.63, 0.0, 0.0], [0.0, 11.484, 0.0], [0.0, 0.0, 60.48]], "symbols": "O O O Ba Ti Ba Ti O O O O O O Si Si Si O O O Si Si Si O O O O O O O O O Ba Ti Ba Ti O O O O O O Si Si Si O O O Si Si Si O O O O O O O O O Ba Ti Ba Ti O O O O O O Si Si Si O O O Si Si Si O O O O O O O O O Ba Ti Ba Ti O O O O O O Si Si Si O O O Si Si Si O O O O O O Si Si Si Si Si Si Si Si Si Si Si Si Si Si Si Si H Si Si Si Si Si Si Si Si Si Si Si Si Si Si Si Si H Si Si Si Si Si Si Si Si Si Si Si Si Si Si Si Si H Si Si Si Si Si Si Si Si Si Si Si Si Si Si Si Si H Si Si Si Si Si Si Si Si Si Si Si Si Si Si Si Si H Si Si Si Si Si Si Si Si Si Si Si Si Si Si Si Si H", "substrate_atoms": 112, "positions_from_the_learned_potential_A": [[3.29, 9.59, 7.64], [6.51, 2.59, 7.73], [5.57, 5.21, 7.92], [0.02, 0.51, 8.9], [3.3, 9.65, 9.28], [3.5, 5.8, 8.92], [6.35, 3.94, 8.84], [4.16, 8.16, 10.03], [1.56, 9.63, 9.99], [4.17, 11.18, 9.95], [0.73, 2.52, 10.19], [4.8, 3.75, 9.99], [0.95, 5.21, 9.89], [1.61, 2.35, 11.49], [3.82, 0.32, 11.42], [4.48, 3.18, 11.45], [2.27, 0.82, 11.43], [4.83, 1.59, 11.57], [2.87, 3.38, 11.63], [4.98, 7.99, 11.43], [0.57, 5.94, 11.27], [1.15, 8.9, 11.39], [5.63, 6.49, 11.3], [1.5, 7.31, 11.34], [6.17, 9.1, 11.5], [1.75, 9.64, 12.68], [4.18, 10.84, 12.65], [4.05, 8.08, 12.73], [5.1, 3.98, 12.69], [0.88, 5.14, 12.63], [0.74, 2.35, 12.85], [0.0, 0.0, 13.83], [3.32, 9.57, 13.83], [3.32, 5.74, 13.83], [6.63, 3.83, 13.83], [4.92, 9.63, 14.93], [2.46, 10.93, 14.93], [2.57, 8.15, 14.93], [1.6, 3.89, 14.93], [5.77, 5.18, 14.93], [5.88, 2.41, 14.93], [5.0, 2.31, 16.27], [2.82, 0.25, 16.27], [2.12, 3.18, 16.27], [4.36, 0.8, 16.27], [1.82, 1.57, 16.27], [3.76, 3.38, 16.27], [1.69, 8.06, 16.27], [6.13, 5.99, 16.27], [5.44, 8.92, 16.27], [1.05, 6.54, 16.27], [5.14, 7.31, 16.27], [0.44, 9.12, 16.27], [2.57, 8.15, 17.61], [4.92, 9.63, 17.61], [2.46, 10.93, 17.61], [5.88, 2.41, 17.61], [1.6, 3.89, 17.61], [5.77, 5.18, 17.61], [0.0, 0.0, 18.72], [3.32, 9.57, 18.72], [3.32, 5.74, 18.72], [6.63, 3.83, 18.72], [4.06, 8.15, 19.82], [1.71, 9.63, 19.82], [4.17, 10.93, 19.82], [0.75, 2.41, 19.82], [5.03, 3.89, 19.82], [0.86, 5.18, 19.82], [1.63, 2.31, 21.16], [3.81, 0.25, 21.16], [4.51, 3.18, 21.16], [2.27, 0.8, 21.16], [4.81, 1.57, 21.16], [2.87, 3.38, 21.16], [4.94, 8.06, 21.16], [0.5, 5.99, 21.16], [1.19, 8.92, 21.16], [5.58, 6.54, 21.16], [1.49, 7.31, 21.16], [6.19, 9.12, 21.16], [1.72, 9.58, 22.53], [4.17, 10.91, 22.49], [4.05, 8.13, 22.5], [5.04, 3.84, 22.54], [0.81, 5.21, 22.53], [0.74, 2.42, 22.5], [0.02, 0.03, 23.53], [3.34, 9.56, 23.58], [3.42, 5.8, 23.63], [0.04, 3.83, 23.63], [5.03, 9.7, 24.55], [2.45, 10.92, 24.6], [2.79, 8.22, 24.94], [1.8, 3.95, 24.51], [5.84, 5.03, 24.91], [6.15, 2.41, 24.91], [5.1, 2.23, 26.11], [2.85, 0.31, 25.86], [2.29, 3.22, 25.83], [4.41, 0.76, 25.83], [1.93, 1.64, 25.83], [3.91, 3.35, 25.99], [1.76, 8.03, 26.16], [6.17, 6.04, 26.11], [5.56, 8.93, 25.84], [1.1, 6.53, 25.97], [5.22, 7.34, 25.77], [0.54, 9.11, 25.95], [4.95, 9.59, 27.17], [2.43, 11.04, 27.21], [1.65, 3.93, 27.12], [4.35, 3.91, 51.35], [3.24, 5.82, 50.59], [3.24, 5.82, 48.24], [2.14, 3.9, 47.46], [2.15, 3.9, 45.11], [4.36, 3.9, 44.32], [4.36, 3.9, 41.97], [3.25, 5.81, 41.18], [3.25, 5.81, 38.83], [2.15, 3.9, 38.04], [2.15, 3.9, 35.69], [4.36, 3.9, 34.9], [4.33, 3.92, 32.55], [3.28, 5.83, 31.64], [3.33, 5.88, 29.23], [2.09, 3.93, 28.71], [4.35, 3.91, 52.84], [4.35, 7.73, 51.35], [3.24, 9.65, 50.59], [3.24, 9.64, 48.24], [2.14, 7.73, 47.46], [2.15, 7.73, 45.11], [4.36, 7.73, 44.32], [4.36, 7.73, 41.97], [3.25, 9.64, 41.18], [3.25, 9.64, 38.83], [2.15, 7.73, 38.04], [2.15, 7.73, 35.69], [4.36, 7.73, 34.9], [4.39, 7.69, 32.56], [3.24, 9.61, 31.93], [3.25, 9.6, 29.66], [2.21, 7.85, 28.51], [4.35, 7.74, 52.84], [1.03, 5.82, 51.35], [6.56, 7.73, 50.59], [6.56, 7.73, 48.24], [5.46, 5.82, 47.46], [5.46, 5.81, 45.11], [1.04, 5.81, 44.32], [1.04, 5.81, 41.97], [6.57, 7.73, 41.18], [6.57, 7.73, 38.83], [5.46, 5.81, 38.04], [5.46, 5.81, 35.69], [1.04, 5.81, 34.9], [1.08, 5.82, 32.53], [6.59, 7.72, 31.73], [0.0, 7.72, 29.37], [5.6, 5.79, 28.45], [1.03, 5.82, 52.84], [4.35, 0.08, 51.35], [3.24, 1.99, 50.59], [3.24, 1.99, 48.24], [2.14, 0.07, 47.46], [2.15, 0.07, 45.11], [4.36, 0.07, 44.32], [4.36, 0.07, 41.97], [3.25, 1.98, 41.18], [3.25, 1.98, 38.83], [2.15, 0.07, 38.04], [2.15, 0.07, 35.69], [4.36, 0.07, 34.9], [4.36, 0.09, 32.56], [3.26, 2.0, 31.73], [3.32, 2.01, 29.36], [2.22, 11.47, 28.78], [4.35, 0.08, 52.84], [1.03, 9.65, 51.35], [6.56, 0.08, 50.59], [6.56, 0.07, 48.24], [5.46, 9.64, 47.46], [5.46, 9.64, 45.11], [1.04, 9.64, 44.32], [1.04, 9.64, 41.97], [6.57, 0.07, 41.18], [6.57, 0.07, 38.83], [5.46, 9.64, 38.04], [5.46, 9.64, 35.69], [1.04, 9.64, 34.9], [1.0, 9.65, 32.56], [6.56, 0.1, 31.71], [6.57, 0.12, 29.34], [5.39, 9.64, 28.76], [1.03, 9.65, 52.84], [1.03, 1.99, 51.35], [6.56, 3.91, 50.59], [6.56, 3.9, 48.24], [5.46, 1.99, 47.46], [5.46, 1.98, 45.11], [1.04, 1.98, 44.32], [1.04, 1.98, 41.97], [6.57, 3.9, 41.18], [6.57, 3.9, 38.83], [5.46, 1.98, 38.04], [5.46, 1.98, 35.69], [1.04, 1.98, 34.9], [1.05, 1.99, 32.54], [6.55, 3.91, 31.81], [6.54, 3.92, 29.5], [5.53, 2.07, 28.48], [1.03, 1.99, 52.84]], "relaxed_positions_A": [[3.29, 9.59, 7.64], [6.51, 2.59, 7.73], [5.57, 5.21, 7.92], [0.02, 0.51, 8.9], [3.3, 9.65, 9.28], [3.5, 5.8, 8.92], [6.35, 3.94, 8.84], [4.16, 8.16, 10.03], [1.56, 9.63, 9.99], [4.17, 11.18, 9.95], [0.73, 2.52, 10.19], [4.8, 3.75, 9.99], [0.95, 5.21, 9.89], [1.61, 2.35, 11.49], [3.82, 0.32, 11.42], [4.48, 3.18, 11.45], [2.27, 0.82, 11.43], [4.83, 1.59, 11.57], [2.87, 3.38, 11.63], [4.98, 7.99, 11.43], [0.57, 5.94, 11.27], [1.15, 8.9, 11.39], [5.63, 6.49, 11.3], [1.5, 7.31, 11.34], [6.17, 9.1, 11.5], [1.75, 9.64, 12.68], [4.18, 10.84, 12.65], [4.05, 8.08, 12.73], [5.1, 3.98, 12.69], [0.88, 5.14, 12.63], [0.74, 2.35, 12.85], [0.0, 0.0, 13.83], [3.32, 9.57, 13.83], [3.32, 5.74, 13.83], [6.63, 3.83, 13.83], [4.92, 9.63, 14.93], [2.46, 10.93, 14.93], [2.57, 8.15, 14.93], [1.6, 3.89, 14.93], [5.77, 5.18, 14.93], [5.88, 2.41, 14.93], [5.0, 2.31, 16.27], [2.82, 0.25, 16.27], [2.12, 3.18, 16.27], [4.36, 0.8, 16.27], [1.82, 1.57, 16.27], [3.76, 3.38, 16.27], [1.69, 8.06, 16.27], [6.13, 5.99, 16.27], [5.44, 8.92, 16.27], [1.05, 6.54, 16.27], [5.14, 7.31, 16.27], [0.44, 9.12, 16.27], [2.57, 8.15, 17.61], [4.92, 9.63, 17.61], [2.46, 10.93, 17.61], [5.88, 2.41, 17.61], [1.6, 3.89, 17.61], [5.77, 5.18, 17.61], [0.0, 0.0, 18.72], [3.32, 9.57, 18.72], [3.32, 5.74, 18.72], [6.63, 3.83, 18.72], [4.06, 8.15, 19.82], [1.71, 9.63, 19.82], [4.17, 10.93, 19.82], [0.75, 2.41, 19.82], [5.03, 3.89, 19.82], [0.86, 5.18, 19.82], [1.63, 2.31, 21.16], [3.81, 0.25, 21.16], [4.51, 3.18, 21.16], [2.27, 0.8, 21.16], [4.81, 1.57, 21.16], [2.87, 3.38, 21.16], [4.94, 8.06, 21.16], [0.5, 5.99, 21.16], [1.19, 8.92, 21.16], [5.58, 6.54, 21.16], [1.49, 7.31, 21.16], [6.19, 9.12, 21.16], [1.72, 9.58, 22.52], [4.18, 10.91, 22.48], [4.05, 8.13, 22.5], [5.04, 3.85, 22.54], [0.82, 5.21, 22.53], [0.74, 2.41, 22.5], [0.02, 0.04, 23.58], [3.34, 9.56, 23.59], [3.42, 5.81, 23.68], [0.04, 3.83, 23.63], [5.03, 9.69, 24.55], [2.46, 10.93, 24.59], [2.78, 8.22, 24.93], [1.79, 3.95, 24.51], [5.84, 5.04, 24.9], [6.13, 2.42, 24.9], [5.1, 2.24, 26.12], [2.85, 0.31, 25.86], [2.28, 3.21, 25.83], [4.41, 0.77, 25.83], [1.92, 1.64, 25.81], [3.9, 3.36, 25.98], [1.76, 8.04, 26.17], [6.17, 6.04, 26.12], [5.56, 8.93, 25.84], [1.1, 6.53, 25.97], [5.22, 7.34, 25.78], [0.54, 9.11, 25.94], [4.95, 9.6, 27.17], [2.41, 11.03, 27.2], [1.63, 3.92, 27.12], [4.36, 3.91, 51.36], [3.25, 5.82, 50.6], [3.25, 5.82, 48.25], [2.15, 3.91, 47.47], [2.15, 3.9, 45.12], [4.36, 3.9, 44.33], [4.36, 3.9, 41.98], [3.26, 5.82, 41.19], [3.26, 5.82, 38.84], [2.15, 3.9, 38.05], [2.15, 3.9, 35.69], [4.36, 3.9, 34.91], [4.33, 3.92, 32.55], [3.28, 5.83, 31.64], [3.33, 5.88, 29.22], [2.09, 3.94, 28.71], [4.35, 3.91, 52.85], [4.36, 7.74, 51.36], [3.25, 9.65, 50.6], [3.25, 9.65, 48.25], [2.15, 7.74, 47.47], [2.15, 7.73, 45.12], [4.36, 7.73, 44.33], [4.36, 7.73, 41.98], [3.26, 9.64, 41.19], [3.26, 9.64, 38.84], [2.15, 7.73, 38.05], [2.15, 7.73, 35.69], [4.36, 7.73, 34.91], [4.39, 7.69, 32.56], [3.25, 9.62, 31.94], [3.26, 9.61, 29.66], [2.22, 7.86, 28.51], [4.35, 7.74, 52.85], [1.04, 5.82, 51.36], [6.57, 7.74, 50.6], [6.57, 7.73, 48.25], [5.46, 5.82, 47.47], [5.47, 5.82, 45.12], [1.05, 5.82, 44.33], [1.05, 5.82, 41.98], [6.57, 7.73, 41.19], [6.57, 7.73, 38.84], [5.47, 5.82, 38.05], [5.47, 5.82, 35.69], [1.05, 5.82, 34.91], [1.08, 5.83, 32.53], [6.59, 7.72, 31.73], [0.01, 7.73, 29.36], [5.6, 5.79, 28.46], [1.04, 5.83, 52.85], [4.36, 0.08, 51.36], [3.25, 2.0, 50.6], [3.25, 1.99, 48.25], [2.15, 0.08, 47.47], [2.15, 0.07, 45.12], [4.36, 0.07, 44.33], [4.36, 0.07, 41.98], [3.26, 1.99, 41.19], [3.26, 1.99, 38.84], [2.15, 0.07, 38.05], [2.15, 0.07, 35.69], [4.36, 0.07, 34.91], [4.37, 0.09, 32.56], [3.26, 2.0, 31.72], [3.31, 2.01, 29.35], [2.22, 11.48, 28.78], [4.35, 0.08, 52.85], [1.04, 9.65, 51.36], [6.57, 0.08, 50.6], [6.57, 0.08, 48.25], [5.46, 9.65, 47.47], [5.47, 9.64, 45.12], [1.05, 9.64, 44.33], [1.05, 9.64, 41.98], [6.57, 0.07, 41.19], [6.57, 0.07, 38.84], [5.47, 9.64, 38.05], [5.47, 9.64, 35.69], [1.05, 9.64, 34.91], [1.01, 9.65, 32.56], [6.56, 0.09, 31.72], [6.58, 0.12, 29.33], [5.4, 9.64, 28.76], [1.04, 9.65, 52.85], [1.04, 2.0, 51.36], [6.57, 3.91, 50.6], [6.57, 3.91, 48.25], [5.46, 1.99, 47.47], [5.47, 1.99, 45.12], [1.05, 1.99, 44.33], [1.05, 1.99, 41.98], [6.57, 3.9, 41.19], [6.57, 3.9, 38.84], [5.47, 1.99, 38.05], [5.47, 1.99, 35.69], [1.05, 1.99, 34.91], [1.05, 1.99, 32.54], [6.55, 3.91, 31.83], [6.55, 3.93, 29.51], [5.54, 2.07, 28.49], [1.04, 2.0, 52.85]], "largest_force_eV_per_A": 0.049}, "spins_of_the_dangling_bonds": ["from a start with opposed spins, and in our DFT code's spheres, the 6 atoms with dangling bonds on Si's joining face keep 0.22 to 0.23 µB, of both signs, when it's bare, and next to none in the joined cell", "spin on the dangling bonds of its joining face lowers Si's bare slab by 0.22 J/m², once it's relaxed again", "starting the dangling bonds with spin lowers the joined cell by next to nothing"], "notes_on_the_results": {"warnings": ["Alone, the slab of Si isn't fully reconstructed, and only its spins keep states out of the depths of its gap. Its bare levels, the dipole and the work may therefore be far from a real surface's, and so may the line-up where the crystals hardly bond.", "BaTiSi₃O₉'s bare levels, and so the dipole, are those of its partly filled plane, and may be far from a real surface's. So may the line-up, where the crystals hardly bond.", "Alone, the slab of BaTiSi₃O₉ has rearranged, moving an atom of O by 1.9 Å. Its bare levels are that slab's, and the work is measured against it.", "The dangling bonds' spins were started only in the collinear ways that the method names, on structures that were found without them. r²SCAN often favours magnetism too much, and the real face may have none.", "DFT also relaxed another pair of endings, which ranked 0.89 J/m² behind before those spins were tried. That is more than the spins are likely to make up, so it wasn't run with them, and its values aren't given."], "why_null": "Values of bare_ionisation_energy_eV, bare_electron_affinity_eV, work_of_separation_J_per_m2 and interface_dipole_eV that aren't known to be sound are left out."}, "run_times": ["structure search with the learned potential PET-MAD and D3 (214 atoms): 843 s on 16 vCPUs (AMD EPYC).", "r²SCAN+rVV10 potentials and edges of a bulk crystal in our DFT code, 2 runs (2 to 28 atoms): 5 to 8 s each on 16 vCPUs (AMD EPYC, Intel Xeon).", "HSE06 band edges of a bulk crystal in our DFT code (28 atoms): 24 s on 60 vCPUs (Intel Xeon).", "HSE06 band edges of a bulk crystal in our DFT code (2 atoms): 6 s on 16 vCPUs (Intel Xeon).", "r²SCAN+rVV10 relaxation of a slab in our DFT code, 5 runs (102 to 214 atoms): 62 to 1,069 s each on 16 vCPUs (AMD EPYC, Intel Xeon).", "r²SCAN+rVV10 single point of a slab in our DFT code, 5 runs (102 to 214 atoms): 64 to 217 s each on 16 vCPUs (AMD EPYC, Intel Xeon).", "r²SCAN+rVV10 single point of a slab, from further starts of its spins, in our DFT code, 4 runs (102 to 214 atoms): 68 to 604 s each on 16 vCPUs (AMD EPYC, Intel Xeon).", "r²SCAN+rVV10 relaxation of a slab, from further starts of its spins, in our DFT code (102 atoms): 490 s on 16 vCPUs (Intel Xeon).", "HSE06 band edges of BaTiSi₃O₉, at listed points and over the zone, in our DFT code (28 atoms): 31 s on 16 vCPUs (AMD EPYC).", "HSE06 band edges of Si, at listed points and over the zone, in our DFT code (2 atoms): 7 s on 16 vCPUs (AMD EPYC)."]}